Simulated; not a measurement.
{"series": "Thermal ALD on Rh(211) with B2H6", "what_changes": "the metal's precursor", "about": "These values are gathered from the members' own records, and the series may have further members that aren't given here. A pair of members is compared in the methods that have both. The methods disagree on it if two put it in opposite orders, each by more than any stated margin, and it's otherwise too close to tell if one is within that margin. Signs are counted likewise. A percentage is null where the mean size is within the margin. Agreement between methods doesn't show that they're right.", "quantities": [{"quantity": "the lowest temperature at which the film grows, limited or not, in K", "methods_and_checks": ["Our own mean-field simulations of thermal ALD on one face of the film, every 25 °C from 50 to 650 °C, with rate constants from plane-wave DFT: rev-vdW-DF2's structures and vibrations, and each functional's single points. Doses are 10 Pa of the precursor for 2 s and 100 Pa of each co-reactant for 10 s. optB88-vdW is close kin to rev-vdW-DF2, and RPBE has no dispersion, which can give a molecule a false barrier to landing. The model has only the film's own surface and buries free carbon only where a quantity says so, so it can miss the decomposition that ends a real window. It assumes that by-products never return, so that an uphill cycle can run, that a dose of Si or B limits itself, and that just one layer of a compound film can react in a cycle, and mixes freely. It also assumes that H and a co-reactant's own species don't crowd the precursor's, though in DFT's layers they do. Many windows rest on that, so a note gives rev-vdW-DF2's value with shared crowding where it differs. Each cycle has its own list of steps, whose choice can change a carbon-bearing precursor's growth hundreds of times, and decide whether there is any. A full layer can jam, since a step's products need their whole size in it, which can give a false lack of growth. Growth can be very sensitive to those sizes: making one residue 7% smaller cut one cycle's a hundredfold, and giving fragments that differ only in H their own sizes, in place of one, moved some onsets by over 200 K, in several functionals alike. Growth counts as the film's where it's near its composition, the precursor doesn't go on depositing with its residues, and no one foreign solid stays favoured, with over one atom a nm² of its foreign elements on the face, through all the doses (in unlimited growth, the precursor's) of the last cycle, or of most of the last ones where they swing. One usually is after some dose, so a real film may be impure. Growth doesn't count as self-limited where a longer dose of the precursor, or of a co-reactant with Al or Zn, was found to raise the deposit steeply, to several layers. All four functionals put every checked deposition from a halide, a carbonyl or RuO4 too far uphill, by about half of its enthalpy's mean size, so a lack of growth, or etching, may be false even where they agree. This model missed our pass mark against published processes (70% of each outcome right, and temperatures within 50 K, better than guessing their median and 75% in order). So did an earlier version, whose cases guided its changes. It ran at its own doses, on flat faces, and is fitted to no case, but wasn't built blind to any. Growth counted, self-limited or not, at any temperature that the paper tried, unless one foreign solid stayed favoured. The figures are rev-vdW-DF2's. Its new cases are too few for a pass. Of 6 processes that grew the metal, it grew it in 3, but all of those are just old cases with one more dose. In 6 that grew an oxide or a nitride, it grew no metal, but nothing else either. For 7 precursors, its temperatures of decomposition were a mean 219 K from the published ones (42% of the absolute temperature; +162 K with its sign), or 120 K (23%; +40 K) if their carbon can become graphite, against 85 K for guessing their median. Many of the published ones are only upper bounds, and one is disputed. On the old cases, which are no test of the changes, it grew the metal in 19 of the 24 that did (RPBE in 4, and rev-vdW-DF2 in 2 if every adsorbate crowds every other), and wrongly in 3 of the 11 that didn't. It was off by 78 K (16%; +58 K) in 18 lowest reported temperatures of growth, against 47 K for guessing, and by 267 K (50%; +255 K) in 8 of decomposition, or 126 K (24%; +37 K) with graphite, against 86 K. Temperatures outside 50 to 650 °C count as those ends, and without graphite 9 of the 15 precursors didn't decompose below 650 °C. Most of the processes that grew the metal burn the ligands of Ru, Rh or Ir, and none confirms the model's growth from a chloride, or of a silicide or an aluminide. The model also missed our pass mark on published processes for Co, Cu, Ni, Pt, W and four nitrides, with no silicide or aluminide among them. They were listed beforehand, but the model was then changed after runs on closely related cycles, and a few weren't calculated. In rev-vdW-DF2 it grew the metal in 13 of 15 that did (7 if every adsorbate crowds every other, and 4 in RPBE), though two of those were only a Cu precursor's own decomposition. The count stayed at 13 until more of nitrogen's steps were added, which made it 14, but that came after these results had been seen, so the gain is no test. It grew the metal in just 2 of 12 more that had been set aside as poorer tests. It grew a conducting nitride in 2 of 10 that did, and only from 450 °C. Of 28 that gave an oxide, another nitride or nothing, it wrongly grew the conductor in 11 (4 with that crowding), and nothing in 14. With O₂ or O₃ as the only co-reactant, all 12 processes of Co, Cu, Ni and W really gave oxides, but it gave the metal in 7. It was off by a mean 122 K (23% of the absolute temperature; +89 K with its sign) in 11 lowest reported temperatures of growth, most of all on the nitrides, against 79 K for guessing their median. In 11 temperatures of decomposition, many only bounds and none on Cu or Ni, it was off by 264 K (51%; +264 K), or 135 K (26%; +84 K) with graphite, against 66 K. Those figures count as 650 °C the 2 that didn't grow below that, and the 7 that didn't decompose (1 with graphite)."], "members": [{"member": "Rh(C2H4)2(acac)", "note": "None up to 923 K in rev-vdW-DF2, r²SCAN+rVV10, optB88-vdW and RPBE. In the model all sites are alike, and each fragment and top has the best place that was found, so on this face every site can act as the step's edge, and the terraces have no paths of their own. The precursor's carbon has no sink in the model's main runs, so any that stays shuts the face, and limits the growth by assumption. A lack of deposition by the precursor alone, or a window's upper end, is therefore no sign that it's stable. In the other limit, if its carbon can also become graphite with no barrier, which may be too easy, the precursor alone first goes on depositing at 150 °C in rev-vdW-DF2. Only bare C atoms and chains become graphite, so any other fragments can jam the face, and delay that by over 100 K. Near or below the simulated amounts of B* and C*, DFT's layers rebuild the face or react, so their saturation is unsure, and a real face may go on reacting."}, {"member": "Rh(acac)(CO)2", "note": "None up to 923 K in rev-vdW-DF2, r²SCAN+rVV10, optB88-vdW and RPBE. In the model all sites are alike, and each fragment and top has the best place that was found, so on this face every site can act as the step's edge, and the terraces have no paths of their own. As the precursor lands, a ligand already lets go of much of its hold on the metal, so its binding includes that, and its first barriers aren't those of the whole molecule. Whether a search finds such a form is partly chance, and can make similar precursors' binding differ by over 2 eV. The precursor's carbon has no sink in the model's main runs, so any that stays shuts the face, and limits the growth by assumption. A lack of deposition by the precursor alone, or a window's upper end, is therefore no sign that it's stable. In the other limit, if its carbon can also become graphite with no barrier, which may be too easy, the precursor alone first goes on depositing at 125 °C in rev-vdW-DF2. Only bare C atoms and chains become graphite, so any other fragments can jam the face, and delay that by over 100 K. Near or below the simulated amounts of B* and C*, DFT's layers rebuild the face or react, so their saturation is unsure, and a real face may go on reacting."}, {"member": "Rh(acac)(cod)", "note": "None up to 923 K in rev-vdW-DF2, r²SCAN+rVV10, optB88-vdW and RPBE. In the model all sites are alike, and each fragment and top has the best place that was found, so on this face every site can act as the step's edge, and the terraces have no paths of their own. As the precursor lands, a ligand already lets go of much of its hold on the metal, so its binding includes that, and its first barriers aren't those of the whole molecule. Whether a search finds such a form is partly chance, and can make similar precursors' binding differ by over 2 eV. The precursor's carbon has no sink in the model's main runs, so any that stays shuts the face, and limits the growth by assumption. A lack of deposition by the precursor alone, or a window's upper end, is therefore no sign that it's stable. In the other limit, if its carbon can also become graphite with no barrier, which may be too easy, the precursor alone first goes on depositing at 275 °C in rev-vdW-DF2. Only bare C atoms and chains become graphite, so any other fragments can jam the face, and delay that by over 100 K. Near or below the simulated amounts of B* and C*, DFT's layers rebuild the face or react, so their saturation is unsure, and a real face may go on reacting."}, {"member": "Rh(acac)3", "note": "None up to 923 K in rev-vdW-DF2, r²SCAN+rVV10, optB88-vdW and RPBE. In the model all sites are alike, and each fragment and top has the best place that was found, so on this face every site can act as the step's edge, and the terraces have no paths of their own. The precursor's carbon has no sink in the model's main runs, so any that stays shuts the face, and limits the growth by assumption. A lack of deposition by the precursor alone, or a window's upper end, is therefore no sign that it's stable. In the other limit, if its carbon can also become graphite with no barrier, which may be too easy, the precursor alone first goes on depositing at 200 °C in rev-vdW-DF2. Only bare C atoms and chains become graphite, so any other fragments can jam the face, and delay that by over 100 K. Near or below the simulated amounts of B* and C*, DFT's layers rebuild the face or react, so their saturation is unsure, and a real face may go on reacting."}, {"member": "Rh(hfac)(CO)2", "note": "None up to 923 K in rev-vdW-DF2, r²SCAN+rVV10, optB88-vdW and RPBE. In the model all sites are alike, and each fragment and top has the best place that was found, so on this face every site can act as the step's edge, and the terraces have no paths of their own. As the precursor lands, a ligand already lets go of much of its hold on the metal, so its binding includes that, and its first barriers aren't those of the whole molecule. Whether a search finds such a form is partly chance, and can make similar precursors' binding differ by over 2 eV. The precursor's carbon has no sink in the model's main runs, so any that stays shuts the face, and limits the growth by assumption. A lack of deposition by the precursor alone, or a window's upper end, is therefore no sign that it's stable. In the other limit, if its carbon can also become graphite with no barrier, which may be too easy, the precursor alone still stops up to 650 °C in rev-vdW-DF2. Other residues, or fragments that don't reach bare C, can still shut the face, so that is no sign of stability either. Near or below the simulated amounts of B*, DFT's layers rebuild the face or react, so their saturation is unsure, and a real face may go on reacting."}, {"member": "[RhCl(CO)2]2", "note": "With shared crowding, none. The cycles already deposit from 323 K in rev-vdW-DF2 (solid Rh5B4), 348 K in r²SCAN+rVV10 (solid RhB), 323 K in optB88-vdW (solid Rh5B4) and 323 K in RPBE (solid Rh5B4), and only the favouring of that solid keeps this from counting. How much of it would form wasn't calculated. In the model all sites are alike, and each fragment and top has the best place that was found, so on this face every site can act as the step's edge, and the terraces have no paths of their own. The precursor's carbon has no sink in the model's main runs, so any that stays shuts the face, and limits the growth by assumption. A lack of deposition by the precursor alone, or a window's upper end, is therefore no sign that it's stable. In the other limit, if its carbon can also become graphite with no barrier, which may be too easy, the precursor alone first goes on depositing at 175 °C in rev-vdW-DF2. Only bare C atoms and chains become graphite, so any other fragments can jam the face, and delay that by over 100 K. RhCl3 (which is assumed to be as volatile as RhI3) leaves as fast as its vapour pressure in the model allows at 475 to 575 °C in rev-vdW-DF2; 550 to 650 °C in r²SCAN+rVV10; 525 to 650 °C in optB88-vdW. That rate is an upper bound, and the pressure can be several powers of ten off, so any etching, onset or end of growth there is unsure. At 100 to 200 °C in rev-vdW-DF2; 125 to 250 °C in r²SCAN+rVV10; 75 to 200 °C in optB88-vdW; 75 to 150 °C in RPBE growth counts as unlimited only because it's over 30 atoms a nm². It may be saturated, since one layer of Si or B can reduce about 70. Near or below the simulated amounts of B*, DFT's layers rebuild the face or react, so their saturation is unsure, and a real face may go on reacting.", "rev-vdW-DF2": 373.0, "r²SCAN+rVV10": 423.0, "optB88-vdW": 348.0, "RPBE": 373.0}, {"member": "[RhCl(PF3)2]2", "note": "None up to 923 K in r²SCAN+rVV10. Perhaps lower in optB88-vdW. With shared crowding, none. The cycles already deposit from 323 K in rev-vdW-DF2 (solid Rh5B4), 323 K in r²SCAN+rVV10 (solid Rh5B4) and 323 K in RPBE (solid Rh5B4), and only the favouring of that solid keeps this from counting. How much of it would form wasn't calculated. In the model all sites are alike, and each fragment and top has the best place that was found, so on this face every site can act as the step's edge, and the terraces have no paths of their own. RhCl3 (which is assumed to be as volatile as RhI3) leaves as fast as its vapour pressure in the model allows at 550 to 625 °C in r²SCAN+rVV10; 525 to 550 °C in optB88-vdW. That rate is an upper bound, and the pressure can be several powers of ten off, so any etching, onset or end of growth there is unsure. At 100 to 175 and 275 °C in rev-vdW-DF2; 125 to 350 °C in r²SCAN+rVV10; 75 to 325 °C in optB88-vdW; 100 to 275 °C in RPBE growth counts as unlimited only because it's over 30 atoms a nm². It may be saturated, since one layer of Si or B can reduce about 70. Growth counts as self-limited at 200 to 250 and 300 to 325 °C in rev-vdW-DF2, though it's unlimited at a lower temperature. Only thresholds tell the two apart, so it may still rise in step with the dose. Near or below the simulated amounts of B*, DFT's layers rebuild the face or react, so their saturation is unsure, and a real face may go on reacting.", "rev-vdW-DF2": 373.0, "optB88-vdW": 323.0, "RPBE": 373.0}], "agreement": {"margin": 25.0, "all methods but RPBE": {"on_each_member's_sign": {"agree": 2, "disagree": 0}, "on_each_pair's_order": {"agree": 0, "disagree": 0, "too_close_to_tell": 1}}, "all methods": {"on_each_member's_sign": {"agree": 2, "disagree": 0}, "on_each_pair's_order": {"agree": 0, "disagree": 0, "too_close_to_tell": 1}}, "optB88-vdW against rev-vdW-DF2": {"on_each_member's_sign": {"agree": 2, "disagree": 0}, "on_each_pair's_order": {"agree": 0, "disagree": 0, "too_close_to_tell": 1}, "mean_difference": -37.5, "mean_absolute_difference_as_percent_of_the_mean_size": 10.1, "mean_absolute_difference_in_changes_between_members_as_percent_of_their_mean_size": null}, "RPBE against rev-vdW-DF2": {"on_each_member's_sign": {"agree": 2, "disagree": 0}, "on_each_pair's_order": {"agree": 0, "disagree": 0, "too_close_to_tell": 1}, "mean_difference": 0.0, "mean_absolute_difference_as_percent_of_the_mean_size": 0.0, "mean_absolute_difference_in_changes_between_members_as_percent_of_their_mean_size": null}}}, {"quantity": "the lowest temperature at which the precursor by itself goes on depositing its metal, or a carbide, nitride, oxide or phosphide of it, in K", "methods_and_checks": ["Our own mean-field simulations of thermal ALD on one face of the film, every 25 °C from 50 to 650 °C, with rate constants from plane-wave DFT: rev-vdW-DF2's structures and vibrations, and each functional's single points. Doses are 10 Pa of the precursor for 2 s and 100 Pa of each co-reactant for 10 s. optB88-vdW is close kin to rev-vdW-DF2, and RPBE has no dispersion, which can give a molecule a false barrier to landing. The model has only the film's own surface and buries free carbon only where a quantity says so, so it can miss the decomposition that ends a real window. It assumes that by-products never return, so that an uphill cycle can run, that a dose of Si or B limits itself, and that just one layer of a compound film can react in a cycle, and mixes freely. It also assumes that H and a co-reactant's own species don't crowd the precursor's, though in DFT's layers they do. Many windows rest on that, so a note gives rev-vdW-DF2's value with shared crowding where it differs. Each cycle has its own list of steps, whose choice can change a carbon-bearing precursor's growth hundreds of times, and decide whether there is any. A full layer can jam, since a step's products need their whole size in it, which can give a false lack of growth. Growth can be very sensitive to those sizes: making one residue 7% smaller cut one cycle's a hundredfold, and giving fragments that differ only in H their own sizes, in place of one, moved some onsets by over 200 K, in several functionals alike. Growth counts as the film's where it's near its composition, the precursor doesn't go on depositing with its residues, and no one foreign solid stays favoured, with over one atom a nm² of its foreign elements on the face, through all the doses (in unlimited growth, the precursor's) of the last cycle, or of most of the last ones where they swing. One usually is after some dose, so a real film may be impure. Growth doesn't count as self-limited where a longer dose of the precursor, or of a co-reactant with Al or Zn, was found to raise the deposit steeply, to several layers. All four functionals put every checked deposition from a halide, a carbonyl or RuO4 too far uphill, by about half of its enthalpy's mean size, so a lack of growth, or etching, may be false even where they agree. This model missed our pass mark against published processes (70% of each outcome right, and temperatures within 50 K, better than guessing their median and 75% in order). So did an earlier version, whose cases guided its changes. It ran at its own doses, on flat faces, and is fitted to no case, but wasn't built blind to any. Growth counted, self-limited or not, at any temperature that the paper tried, unless one foreign solid stayed favoured. The figures are rev-vdW-DF2's. Its new cases are too few for a pass. Of 6 processes that grew the metal, it grew it in 3, but all of those are just old cases with one more dose. In 6 that grew an oxide or a nitride, it grew no metal, but nothing else either. For 7 precursors, its temperatures of decomposition were a mean 219 K from the published ones (42% of the absolute temperature; +162 K with its sign), or 120 K (23%; +40 K) if their carbon can become graphite, against 85 K for guessing their median. Many of the published ones are only upper bounds, and one is disputed. On the old cases, which are no test of the changes, it grew the metal in 19 of the 24 that did (RPBE in 4, and rev-vdW-DF2 in 2 if every adsorbate crowds every other), and wrongly in 3 of the 11 that didn't. It was off by 78 K (16%; +58 K) in 18 lowest reported temperatures of growth, against 47 K for guessing, and by 267 K (50%; +255 K) in 8 of decomposition, or 126 K (24%; +37 K) with graphite, against 86 K. Temperatures outside 50 to 650 °C count as those ends, and without graphite 9 of the 15 precursors didn't decompose below 650 °C. Most of the processes that grew the metal burn the ligands of Ru, Rh or Ir, and none confirms the model's growth from a chloride, or of a silicide or an aluminide. The model also missed our pass mark on published processes for Co, Cu, Ni, Pt, W and four nitrides, with no silicide or aluminide among them. They were listed beforehand, but the model was then changed after runs on closely related cycles, and a few weren't calculated. In rev-vdW-DF2 it grew the metal in 13 of 15 that did (7 if every adsorbate crowds every other, and 4 in RPBE), though two of those were only a Cu precursor's own decomposition. The count stayed at 13 until more of nitrogen's steps were added, which made it 14, but that came after these results had been seen, so the gain is no test. It grew the metal in just 2 of 12 more that had been set aside as poorer tests. It grew a conducting nitride in 2 of 10 that did, and only from 450 °C. Of 28 that gave an oxide, another nitride or nothing, it wrongly grew the conductor in 11 (4 with that crowding), and nothing in 14. With O₂ or O₃ as the only co-reactant, all 12 processes of Co, Cu, Ni and W really gave oxides, but it gave the metal in 7. It was off by a mean 122 K (23% of the absolute temperature; +89 K with its sign) in 11 lowest reported temperatures of growth, most of all on the nitrides, against 79 K for guessing their median. In 11 temperatures of decomposition, many only bounds and none on Cu or Ni, it was off by 264 K (51%; +264 K), or 135 K (26%; +84 K) with graphite, against 66 K. Those figures count as 650 °C the 2 that didn't grow below that, and the 7 that didn't decompose (1 with graphite)."], "members": [{"member": "Rh(C2H4)2(acac)", "note": "No temperature can be given in rev-vdW-DF2, r²SCAN+rVV10, optB88-vdW and RPBE. In the model all sites are alike, and each fragment and top has the best place that was found, so on this face every site can act as the step's edge, and the terraces have no paths of their own. The precursor's carbon has no sink in the model's main runs, so any that stays shuts the face, and limits the growth by assumption. A lack of deposition by the precursor alone, or a window's upper end, is therefore no sign that it's stable. In the other limit, if its carbon can also become graphite with no barrier, which may be too easy, the precursor alone first goes on depositing at 150 °C in rev-vdW-DF2. Only bare C atoms and chains become graphite, so any other fragments can jam the face, and delay that by over 100 K. Near or below the simulated amounts of C*, DFT's layers rebuild the face or react, so their saturation is unsure, and a real face may go on reacting."}, {"member": "Rh(acac)(CO)2", "note": "No temperature can be given in rev-vdW-DF2, r²SCAN+rVV10, optB88-vdW and RPBE. In the model all sites are alike, and each fragment and top has the best place that was found, so on this face every site can act as the step's edge, and the terraces have no paths of their own. As the precursor lands, a ligand already lets go of much of its hold on the metal, so its binding includes that, and its first barriers aren't those of the whole molecule. Whether a search finds such a form is partly chance, and can make similar precursors' binding differ by over 2 eV. The precursor's carbon has no sink in the model's main runs, so any that stays shuts the face, and limits the growth by assumption. A lack of deposition by the precursor alone, or a window's upper end, is therefore no sign that it's stable. In the other limit, if its carbon can also become graphite with no barrier, which may be too easy, the precursor alone first goes on depositing at 125 °C in rev-vdW-DF2. Only bare C atoms and chains become graphite, so any other fragments can jam the face, and delay that by over 100 K. Near or below the simulated amounts of C*, DFT's layers rebuild the face or react, so their saturation is unsure, and a real face may go on reacting."}, {"member": "Rh(acac)(cod)", "note": "No temperature can be given in rev-vdW-DF2, r²SCAN+rVV10, optB88-vdW and RPBE. In the model all sites are alike, and each fragment and top has the best place that was found, so on this face every site can act as the step's edge, and the terraces have no paths of their own. As the precursor lands, a ligand already lets go of much of its hold on the metal, so its binding includes that, and its first barriers aren't those of the whole molecule. Whether a search finds such a form is partly chance, and can make similar precursors' binding differ by over 2 eV. The precursor's carbon has no sink in the model's main runs, so any that stays shuts the face, and limits the growth by assumption. A lack of deposition by the precursor alone, or a window's upper end, is therefore no sign that it's stable. In the other limit, if its carbon can also become graphite with no barrier, which may be too easy, the precursor alone first goes on depositing at 275 °C in rev-vdW-DF2. Only bare C atoms and chains become graphite, so any other fragments can jam the face, and delay that by over 100 K. Near or below the simulated amounts of C*, DFT's layers rebuild the face or react, so their saturation is unsure, and a real face may go on reacting."}, {"member": "Rh(acac)3", "note": "No temperature can be given in rev-vdW-DF2, r²SCAN+rVV10, optB88-vdW and RPBE. In the model all sites are alike, and each fragment and top has the best place that was found, so on this face every site can act as the step's edge, and the terraces have no paths of their own. The precursor's carbon has no sink in the model's main runs, so any that stays shuts the face, and limits the growth by assumption. A lack of deposition by the precursor alone, or a window's upper end, is therefore no sign that it's stable. In the other limit, if its carbon can also become graphite with no barrier, which may be too easy, the precursor alone first goes on depositing at 200 °C in rev-vdW-DF2. Only bare C atoms and chains become graphite, so any other fragments can jam the face, and delay that by over 100 K. Near or below the simulated amounts of C*, DFT's layers rebuild the face or react, so their saturation is unsure, and a real face may go on reacting."}, {"member": "Rh(hfac)(CO)2", "note": "No temperature can be given in rev-vdW-DF2, r²SCAN+rVV10, optB88-vdW and RPBE. In the model all sites are alike, and each fragment and top has the best place that was found, so on this face every site can act as the step's edge, and the terraces have no paths of their own. As the precursor lands, a ligand already lets go of much of its hold on the metal, so its binding includes that, and its first barriers aren't those of the whole molecule. Whether a search finds such a form is partly chance, and can make similar precursors' binding differ by over 2 eV. The precursor's carbon has no sink in the model's main runs, so any that stays shuts the face, and limits the growth by assumption. A lack of deposition by the precursor alone, or a window's upper end, is therefore no sign that it's stable. In the other limit, if its carbon can also become graphite with no barrier, which may be too easy, the precursor alone still stops up to 650 °C in rev-vdW-DF2. Other residues, or fragments that don't reach bare C, can still shut the face, so that is no sign of stability either."}, {"member": "[RhCl(CO)2]2", "note": "In the model all sites are alike, and each fragment and top has the best place that was found, so on this face every site can act as the step's edge, and the terraces have no paths of their own. The precursor's carbon has no sink in the model's main runs, so any that stays shuts the face, and limits the growth by assumption. A lack of deposition by the precursor alone, or a window's upper end, is therefore no sign that it's stable. In the other limit, if its carbon can also become graphite with no barrier, which may be too easy, the precursor alone first goes on depositing at 175 °C in rev-vdW-DF2. Only bare C atoms and chains become graphite, so any other fragments can jam the face, and delay that by over 100 K. RhCl3 (which is assumed to be as volatile as RhI3) leaves as fast as its vapour pressure in the model allows at 475 to 575 °C in rev-vdW-DF2; 550 to 650 °C in r²SCAN+rVV10; 525 to 650 °C in optB88-vdW. That rate is an upper bound, and the pressure can be several powers of ten off, so any etching, onset or end of growth there is unsure.", "rev-vdW-DF2": 448.0, "r²SCAN+rVV10": 498.0, "optB88-vdW": 473.0, "RPBE": 423.0}, {"member": "[RhCl(PF3)2]2", "note": "In the model all sites are alike, and each fragment and top has the best place that was found, so on this face every site can act as the step's edge, and the terraces have no paths of their own. RhCl3 (which is assumed to be as volatile as RhI3) leaves as fast as its vapour pressure in the model allows at 550 to 625 °C in r²SCAN+rVV10; 525 to 550 °C in optB88-vdW. That rate is an upper bound, and the pressure can be several powers of ten off, so any etching, onset or end of growth there is unsure.", "rev-vdW-DF2": 573.0, "r²SCAN+rVV10": 648.0, "optB88-vdW": 573.0, "RPBE": 523.0}], "agreement": {"margin": 25.0, "all methods but RPBE": {"on_each_member's_sign": {"agree": 2, "disagree": 0}, "on_each_pair's_order": {"agree": 1, "disagree": 0}}, "all methods": {"on_each_member's_sign": {"agree": 2, "disagree": 0}, "on_each_pair's_order": {"agree": 1, "disagree": 0}}, "r²SCAN+rVV10 against rev-vdW-DF2": {"on_each_member's_sign": {"agree": 2, "disagree": 0}, "on_each_pair's_order": {"agree": 1, "disagree": 0}, "mean_difference": 62.5, "mean_absolute_difference_as_percent_of_the_mean_size": 12.2, "mean_absolute_difference_in_changes_between_members_as_percent_of_their_mean_size": 20.0}, "optB88-vdW against rev-vdW-DF2": {"on_each_member's_sign": {"agree": 2, "disagree": 0}, "on_each_pair's_order": {"agree": 1, "disagree": 0}, "mean_difference": 12.5, "mean_absolute_difference_as_percent_of_the_mean_size": 2.4, "mean_absolute_difference_in_changes_between_members_as_percent_of_their_mean_size": 20.0}, "RPBE against rev-vdW-DF2": {"on_each_member's_sign": {"agree": 2, "disagree": 0}, "on_each_pair's_order": {"agree": 1, "disagree": 0}, "mean_difference": -37.5, "mean_absolute_difference_as_percent_of_the_mean_size": 7.3, "mean_absolute_difference_in_changes_between_members_as_percent_of_their_mean_size": 20.0}}}, {"quantity": "the lowest temperature at which one dose of the precursor by itself leaves a C atom a nm² in broken ligands, in K", "methods_and_checks": ["Our own mean-field simulations of thermal ALD on one face of the film, every 25 °C from 50 to 650 °C, with rate constants from plane-wave DFT: rev-vdW-DF2's structures and vibrations, and each functional's single points. Doses are 10 Pa of the precursor for 2 s and 100 Pa of each co-reactant for 10 s. optB88-vdW is close kin to rev-vdW-DF2, and RPBE has no dispersion, which can give a molecule a false barrier to landing. The model has only the film's own surface and buries free carbon only where a quantity says so, so it can miss the decomposition that ends a real window. It assumes that by-products never return, so that an uphill cycle can run, that a dose of Si or B limits itself, and that just one layer of a compound film can react in a cycle, and mixes freely. It also assumes that H and a co-reactant's own species don't crowd the precursor's, though in DFT's layers they do. Many windows rest on that, so a note gives rev-vdW-DF2's value with shared crowding where it differs. Each cycle has its own list of steps, whose choice can change a carbon-bearing precursor's growth hundreds of times, and decide whether there is any. A full layer can jam, since a step's products need their whole size in it, which can give a false lack of growth. Growth can be very sensitive to those sizes: making one residue 7% smaller cut one cycle's a hundredfold, and giving fragments that differ only in H their own sizes, in place of one, moved some onsets by over 200 K, in several functionals alike. Growth counts as the film's where it's near its composition, the precursor doesn't go on depositing with its residues, and no one foreign solid stays favoured, with over one atom a nm² of its foreign elements on the face, through all the doses (in unlimited growth, the precursor's) of the last cycle, or of most of the last ones where they swing. One usually is after some dose, so a real film may be impure. Growth doesn't count as self-limited where a longer dose of the precursor, or of a co-reactant with Al or Zn, was found to raise the deposit steeply, to several layers. All four functionals put every checked deposition from a halide, a carbonyl or RuO4 too far uphill, by about half of its enthalpy's mean size, so a lack of growth, or etching, may be false even where they agree. This model missed our pass mark against published processes (70% of each outcome right, and temperatures within 50 K, better than guessing their median and 75% in order). So did an earlier version, whose cases guided its changes. It ran at its own doses, on flat faces, and is fitted to no case, but wasn't built blind to any. Growth counted, self-limited or not, at any temperature that the paper tried, unless one foreign solid stayed favoured. The figures are rev-vdW-DF2's. Its new cases are too few for a pass. Of 6 processes that grew the metal, it grew it in 3, but all of those are just old cases with one more dose. In 6 that grew an oxide or a nitride, it grew no metal, but nothing else either. For 7 precursors, its temperatures of decomposition were a mean 219 K from the published ones (42% of the absolute temperature; +162 K with its sign), or 120 K (23%; +40 K) if their carbon can become graphite, against 85 K for guessing their median. Many of the published ones are only upper bounds, and one is disputed. On the old cases, which are no test of the changes, it grew the metal in 19 of the 24 that did (RPBE in 4, and rev-vdW-DF2 in 2 if every adsorbate crowds every other), and wrongly in 3 of the 11 that didn't. It was off by 78 K (16%; +58 K) in 18 lowest reported temperatures of growth, against 47 K for guessing, and by 267 K (50%; +255 K) in 8 of decomposition, or 126 K (24%; +37 K) with graphite, against 86 K. Temperatures outside 50 to 650 °C count as those ends, and without graphite 9 of the 15 precursors didn't decompose below 650 °C. Most of the processes that grew the metal burn the ligands of Ru, Rh or Ir, and none confirms the model's growth from a chloride, or of a silicide or an aluminide. The model also missed our pass mark on published processes for Co, Cu, Ni, Pt, W and four nitrides, with no silicide or aluminide among them. They were listed beforehand, but the model was then changed after runs on closely related cycles, and a few weren't calculated. In rev-vdW-DF2 it grew the metal in 13 of 15 that did (7 if every adsorbate crowds every other, and 4 in RPBE), though two of those were only a Cu precursor's own decomposition. The count stayed at 13 until more of nitrogen's steps were added, which made it 14, but that came after these results had been seen, so the gain is no test. It grew the metal in just 2 of 12 more that had been set aside as poorer tests. It grew a conducting nitride in 2 of 10 that did, and only from 450 °C. Of 28 that gave an oxide, another nitride or nothing, it wrongly grew the conductor in 11 (4 with that crowding), and nothing in 14. With O₂ or O₃ as the only co-reactant, all 12 processes of Co, Cu, Ni and W really gave oxides, but it gave the metal in 7. It was off by a mean 122 K (23% of the absolute temperature; +89 K with its sign) in 11 lowest reported temperatures of growth, most of all on the nitrides, against 79 K for guessing their median. In 11 temperatures of decomposition, many only bounds and none on Cu or Ni, it was off by 264 K (51%; +264 K), or 135 K (26%; +84 K) with graphite, against 66 K. Those figures count as 650 °C the 2 that didn't grow below that, and the 7 that didn't decompose (1 with graphite)."], "members": [{"member": "Rh(C2H4)2(acac)", "note": "None up to 923 K in RPBE. Perhaps lower in rev-vdW-DF2, r²SCAN+rVV10 and optB88-vdW. In the model all sites are alike, and each fragment and top has the best place that was found, so on this face every site can act as the step's edge, and the terraces have no paths of their own. The precursor's carbon has no sink in the model's main runs, so any that stays shuts the face, and limits the growth by assumption. A lack of deposition by the precursor alone, or a window's upper end, is therefore no sign that it's stable. In the other limit, if its carbon can also become graphite with no barrier, which may be too easy, the precursor alone first goes on depositing at 150 °C in rev-vdW-DF2. Only bare C atoms and chains become graphite, so any other fragments can jam the face, and delay that by over 100 K. Near or below the simulated amounts of C*, DFT's layers rebuild the face or react, so their saturation is unsure, and a real face may go on reacting.", "rev-vdW-DF2": 323.0, "r²SCAN+rVV10": 323.0, "optB88-vdW": 323.0}, {"member": "Rh(acac)(CO)2", "note": "Perhaps lower in rev-vdW-DF2, r²SCAN+rVV10, optB88-vdW and RPBE. In the model all sites are alike, and each fragment and top has the best place that was found, so on this face every site can act as the step's edge, and the terraces have no paths of their own. As the precursor lands, a ligand already lets go of much of its hold on the metal, so its binding includes that, and its first barriers aren't those of the whole molecule. Whether a search finds such a form is partly chance, and can make similar precursors' binding differ by over 2 eV. The precursor's carbon has no sink in the model's main runs, so any that stays shuts the face, and limits the growth by assumption. A lack of deposition by the precursor alone, or a window's upper end, is therefore no sign that it's stable. In the other limit, if its carbon can also become graphite with no barrier, which may be too easy, the precursor alone first goes on depositing at 125 °C in rev-vdW-DF2. Only bare C atoms and chains become graphite, so any other fragments can jam the face, and delay that by over 100 K. Near or below the simulated amounts of C*, DFT's layers rebuild the face or react, so their saturation is unsure, and a real face may go on reacting.", "rev-vdW-DF2": 323.0, "r²SCAN+rVV10": 323.0, "optB88-vdW": 323.0, "RPBE": 323.0}, {"member": "Rh(acac)(cod)", "note": "Perhaps lower in rev-vdW-DF2, r²SCAN+rVV10, optB88-vdW and RPBE. In the model all sites are alike, and each fragment and top has the best place that was found, so on this face every site can act as the step's edge, and the terraces have no paths of their own. As the precursor lands, a ligand already lets go of much of its hold on the metal, so its binding includes that, and its first barriers aren't those of the whole molecule. Whether a search finds such a form is partly chance, and can make similar precursors' binding differ by over 2 eV. The precursor's carbon has no sink in the model's main runs, so any that stays shuts the face, and limits the growth by assumption. A lack of deposition by the precursor alone, or a window's upper end, is therefore no sign that it's stable. In the other limit, if its carbon can also become graphite with no barrier, which may be too easy, the precursor alone first goes on depositing at 275 °C in rev-vdW-DF2. Only bare C atoms and chains become graphite, so any other fragments can jam the face, and delay that by over 100 K. Near or below the simulated amounts of C*, DFT's layers rebuild the face or react, so their saturation is unsure, and a real face may go on reacting.", "rev-vdW-DF2": 323.0, "r²SCAN+rVV10": 323.0, "optB88-vdW": 323.0, "RPBE": 323.0}, {"member": "Rh(acac)3", "note": "None up to 923 K in RPBE. Perhaps lower in rev-vdW-DF2, r²SCAN+rVV10 and optB88-vdW. In the model all sites are alike, and each fragment and top has the best place that was found, so on this face every site can act as the step's edge, and the terraces have no paths of their own. The precursor's carbon has no sink in the model's main runs, so any that stays shuts the face, and limits the growth by assumption. A lack of deposition by the precursor alone, or a window's upper end, is therefore no sign that it's stable. In the other limit, if its carbon can also become graphite with no barrier, which may be too easy, the precursor alone first goes on depositing at 200 °C in rev-vdW-DF2. Only bare C atoms and chains become graphite, so any other fragments can jam the face, and delay that by over 100 K. Near or below the simulated amounts of C*, DFT's layers rebuild the face or react, so their saturation is unsure, and a real face may go on reacting.", "rev-vdW-DF2": 323.0, "r²SCAN+rVV10": 323.0, "optB88-vdW": 323.0}, {"member": "Rh(hfac)(CO)2", "note": "Perhaps lower in rev-vdW-DF2, r²SCAN+rVV10, optB88-vdW and RPBE. In the model all sites are alike, and each fragment and top has the best place that was found, so on this face every site can act as the step's edge, and the terraces have no paths of their own. As the precursor lands, a ligand already lets go of much of its hold on the metal, so its binding includes that, and its first barriers aren't those of the whole molecule. Whether a search finds such a form is partly chance, and can make similar precursors' binding differ by over 2 eV. The precursor's carbon has no sink in the model's main runs, so any that stays shuts the face, and limits the growth by assumption. A lack of deposition by the precursor alone, or a window's upper end, is therefore no sign that it's stable. In the other limit, if its carbon can also become graphite with no barrier, which may be too easy, the precursor alone still stops up to 650 °C in rev-vdW-DF2. Other residues, or fragments that don't reach bare C, can still shut the face, so that is no sign of stability either.", "rev-vdW-DF2": 323.0, "r²SCAN+rVV10": 323.0, "optB88-vdW": 323.0, "RPBE": 323.0}, {"member": "[RhCl(CO)2]2", "note": "None up to 923 K in rev-vdW-DF2, r²SCAN+rVV10, optB88-vdW and RPBE. In the model all sites are alike, and each fragment and top has the best place that was found, so on this face every site can act as the step's edge, and the terraces have no paths of their own. The precursor's carbon has no sink in the model's main runs, so any that stays shuts the face, and limits the growth by assumption. A lack of deposition by the precursor alone, or a window's upper end, is therefore no sign that it's stable. In the other limit, if its carbon can also become graphite with no barrier, which may be too easy, the precursor alone first goes on depositing at 175 °C in rev-vdW-DF2. Only bare C atoms and chains become graphite, so any other fragments can jam the face, and delay that by over 100 K. RhCl3 (which is assumed to be as volatile as RhI3) leaves as fast as its vapour pressure in the model allows at 475 to 575 °C in rev-vdW-DF2; 550 to 650 °C in r²SCAN+rVV10; 525 to 650 °C in optB88-vdW. That rate is an upper bound, and the pressure can be several powers of ten off, so any etching, onset or end of growth there is unsure."}], "agreement": {"margin": 25.0, "all methods but RPBE": {"on_each_member's_sign": {"agree": 5, "disagree": 0}, "on_each_pair's_order": {"agree": 0, "disagree": 0, "too_close_to_tell": 10}}, "all methods": {"on_each_member's_sign": {"agree": 5, "disagree": 0}, "on_each_pair's_order": {"agree": 0, "disagree": 0, "too_close_to_tell": 10}}, "r²SCAN+rVV10 against rev-vdW-DF2": {"on_each_member's_sign": {"agree": 5, "disagree": 0}, "on_each_pair's_order": {"agree": 0, "disagree": 0, "too_close_to_tell": 10}, "mean_difference": 0.0, "mean_absolute_difference_as_percent_of_the_mean_size": 0.0, "mean_absolute_difference_in_changes_between_members_as_percent_of_their_mean_size": null}, "optB88-vdW against rev-vdW-DF2": {"on_each_member's_sign": {"agree": 5, "disagree": 0}, "on_each_pair's_order": {"agree": 0, "disagree": 0, "too_close_to_tell": 10}, "mean_difference": 0.0, "mean_absolute_difference_as_percent_of_the_mean_size": 0.0, "mean_absolute_difference_in_changes_between_members_as_percent_of_their_mean_size": null}, "RPBE against rev-vdW-DF2": {"on_each_member's_sign": {"agree": 3, "disagree": 0}, "on_each_pair's_order": {"agree": 0, "disagree": 0, "too_close_to_tell": 3}, "mean_difference": 0.0, "mean_absolute_difference_as_percent_of_the_mean_size": 0.0, "mean_absolute_difference_in_changes_between_members_as_percent_of_their_mean_size": null}}}, {"quantity": "the lowest temperature at which the precursor by itself goes on depositing if its carbon can also become graphite with no barrier, in K", "methods_and_checks": ["Our own mean-field simulations of thermal ALD on one face of the film, every 25 °C from 50 to 650 °C, with rate constants from plane-wave DFT: rev-vdW-DF2's structures and vibrations, and each functional's single points. Doses are 10 Pa of the precursor for 2 s and 100 Pa of each co-reactant for 10 s. optB88-vdW is close kin to rev-vdW-DF2, and RPBE has no dispersion, which can give a molecule a false barrier to landing. The model has only the film's own surface and buries free carbon only where a quantity says so, so it can miss the decomposition that ends a real window. It assumes that by-products never return, so that an uphill cycle can run, that a dose of Si or B limits itself, and that just one layer of a compound film can react in a cycle, and mixes freely. It also assumes that H and a co-reactant's own species don't crowd the precursor's, though in DFT's layers they do. Many windows rest on that, so a note gives rev-vdW-DF2's value with shared crowding where it differs. Each cycle has its own list of steps, whose choice can change a carbon-bearing precursor's growth hundreds of times, and decide whether there is any. A full layer can jam, since a step's products need their whole size in it, which can give a false lack of growth. Growth can be very sensitive to those sizes: making one residue 7% smaller cut one cycle's a hundredfold, and giving fragments that differ only in H their own sizes, in place of one, moved some onsets by over 200 K, in several functionals alike. Growth counts as the film's where it's near its composition, the precursor doesn't go on depositing with its residues, and no one foreign solid stays favoured, with over one atom a nm² of its foreign elements on the face, through all the doses (in unlimited growth, the precursor's) of the last cycle, or of most of the last ones where they swing. One usually is after some dose, so a real film may be impure. Growth doesn't count as self-limited where a longer dose of the precursor, or of a co-reactant with Al or Zn, was found to raise the deposit steeply, to several layers. All four functionals put every checked deposition from a halide, a carbonyl or RuO4 too far uphill, by about half of its enthalpy's mean size, so a lack of growth, or etching, may be false even where they agree. This model missed our pass mark against published processes (70% of each outcome right, and temperatures within 50 K, better than guessing their median and 75% in order). So did an earlier version, whose cases guided its changes. It ran at its own doses, on flat faces, and is fitted to no case, but wasn't built blind to any. Growth counted, self-limited or not, at any temperature that the paper tried, unless one foreign solid stayed favoured. The figures are rev-vdW-DF2's. Its new cases are too few for a pass. Of 6 processes that grew the metal, it grew it in 3, but all of those are just old cases with one more dose. In 6 that grew an oxide or a nitride, it grew no metal, but nothing else either. For 7 precursors, its temperatures of decomposition were a mean 219 K from the published ones (42% of the absolute temperature; +162 K with its sign), or 120 K (23%; +40 K) if their carbon can become graphite, against 85 K for guessing their median. Many of the published ones are only upper bounds, and one is disputed. On the old cases, which are no test of the changes, it grew the metal in 19 of the 24 that did (RPBE in 4, and rev-vdW-DF2 in 2 if every adsorbate crowds every other), and wrongly in 3 of the 11 that didn't. It was off by 78 K (16%; +58 K) in 18 lowest reported temperatures of growth, against 47 K for guessing, and by 267 K (50%; +255 K) in 8 of decomposition, or 126 K (24%; +37 K) with graphite, against 86 K. Temperatures outside 50 to 650 °C count as those ends, and without graphite 9 of the 15 precursors didn't decompose below 650 °C. Most of the processes that grew the metal burn the ligands of Ru, Rh or Ir, and none confirms the model's growth from a chloride, or of a silicide or an aluminide. The model also missed our pass mark on published processes for Co, Cu, Ni, Pt, W and four nitrides, with no silicide or aluminide among them. They were listed beforehand, but the model was then changed after runs on closely related cycles, and a few weren't calculated. In rev-vdW-DF2 it grew the metal in 13 of 15 that did (7 if every adsorbate crowds every other, and 4 in RPBE), though two of those were only a Cu precursor's own decomposition. The count stayed at 13 until more of nitrogen's steps were added, which made it 14, but that came after these results had been seen, so the gain is no test. It grew the metal in just 2 of 12 more that had been set aside as poorer tests. It grew a conducting nitride in 2 of 10 that did, and only from 450 °C. Of 28 that gave an oxide, another nitride or nothing, it wrongly grew the conductor in 11 (4 with that crowding), and nothing in 14. With O₂ or O₃ as the only co-reactant, all 12 processes of Co, Cu, Ni and W really gave oxides, but it gave the metal in 7. It was off by a mean 122 K (23% of the absolute temperature; +89 K with its sign) in 11 lowest reported temperatures of growth, most of all on the nitrides, against 79 K for guessing their median. In 11 temperatures of decomposition, many only bounds and none on Cu or Ni, it was off by 264 K (51%; +264 K), or 135 K (26%; +84 K) with graphite, against 66 K. Those figures count as 650 °C the 2 that didn't grow below that, and the 7 that didn't decompose (1 with graphite)."], "members": [{"member": "Rh(C2H4)2(acac)", "note": "No temperature can be given in RPBE. In the model all sites are alike, and each fragment and top has the best place that was found, so on this face every site can act as the step's edge, and the terraces have no paths of their own. The precursor's carbon has no sink in the model's main runs, so any that stays shuts the face, and limits the growth by assumption. A lack of deposition by the precursor alone, or a window's upper end, is therefore no sign that it's stable. In the other limit, if its carbon can also become graphite with no barrier, which may be too easy, the precursor alone first goes on depositing at 150 °C in rev-vdW-DF2. Only bare C atoms and chains become graphite, so any other fragments can jam the face, and delay that by over 100 K. Near or below the simulated amounts of C*, DFT's layers rebuild the face or react, so their saturation is unsure, and a real face may go on reacting.", "rev-vdW-DF2": 423.0, "r²SCAN+rVV10": 448.0, "optB88-vdW": 423.0}, {"member": "Rh(acac)(CO)2", "note": "In the model all sites are alike, and each fragment and top has the best place that was found, so on this face every site can act as the step's edge, and the terraces have no paths of their own. As the precursor lands, a ligand already lets go of much of its hold on the metal, so its binding includes that, and its first barriers aren't those of the whole molecule. Whether a search finds such a form is partly chance, and can make similar precursors' binding differ by over 2 eV. The precursor's carbon has no sink in the model's main runs, so any that stays shuts the face, and limits the growth by assumption. A lack of deposition by the precursor alone, or a window's upper end, is therefore no sign that it's stable. In the other limit, if its carbon can also become graphite with no barrier, which may be too easy, the precursor alone first goes on depositing at 125 °C in rev-vdW-DF2. Only bare C atoms and chains become graphite, so any other fragments can jam the face, and delay that by over 100 K. Near or below the simulated amounts of C*, DFT's layers rebuild the face or react, so their saturation is unsure, and a real face may go on reacting.", "rev-vdW-DF2": 398.0, "r²SCAN+rVV10": 423.0, "optB88-vdW": 423.0, "RPBE": 398.0}, {"member": "Rh(acac)(cod)", "note": "No temperature can be given in RPBE. In the model all sites are alike, and each fragment and top has the best place that was found, so on this face every site can act as the step's edge, and the terraces have no paths of their own. As the precursor lands, a ligand already lets go of much of its hold on the metal, so its binding includes that, and its first barriers aren't those of the whole molecule. Whether a search finds such a form is partly chance, and can make similar precursors' binding differ by over 2 eV. The precursor's carbon has no sink in the model's main runs, so any that stays shuts the face, and limits the growth by assumption. A lack of deposition by the precursor alone, or a window's upper end, is therefore no sign that it's stable. In the other limit, if its carbon can also become graphite with no barrier, which may be too easy, the precursor alone first goes on depositing at 275 °C in rev-vdW-DF2. Only bare C atoms and chains become graphite, so any other fragments can jam the face, and delay that by over 100 K. Near or below the simulated amounts of C*, DFT's layers rebuild the face or react, so their saturation is unsure, and a real face may go on reacting.", "rev-vdW-DF2": 548.0, "r²SCAN+rVV10": 623.0, "optB88-vdW": 523.0}, {"member": "Rh(acac)3", "note": "No temperature can be given in RPBE. In the model all sites are alike, and each fragment and top has the best place that was found, so on this face every site can act as the step's edge, and the terraces have no paths of their own. The precursor's carbon has no sink in the model's main runs, so any that stays shuts the face, and limits the growth by assumption. A lack of deposition by the precursor alone, or a window's upper end, is therefore no sign that it's stable. In the other limit, if its carbon can also become graphite with no barrier, which may be too easy, the precursor alone first goes on depositing at 200 °C in rev-vdW-DF2. Only bare C atoms and chains become graphite, so any other fragments can jam the face, and delay that by over 100 K. Near or below the simulated amounts of C*, DFT's layers rebuild the face or react, so their saturation is unsure, and a real face may go on reacting.", "rev-vdW-DF2": 473.0, "r²SCAN+rVV10": 523.0, "optB88-vdW": 473.0}, {"member": "Rh(hfac)(CO)2", "note": "No temperature can be given in rev-vdW-DF2, optB88-vdW and RPBE. In the model all sites are alike, and each fragment and top has the best place that was found, so on this face every site can act as the step's edge, and the terraces have no paths of their own. As the precursor lands, a ligand already lets go of much of its hold on the metal, so its binding includes that, and its first barriers aren't those of the whole molecule. Whether a search finds such a form is partly chance, and can make similar precursors' binding differ by over 2 eV. The precursor's carbon has no sink in the model's main runs, so any that stays shuts the face, and limits the growth by assumption. A lack of deposition by the precursor alone, or a window's upper end, is therefore no sign that it's stable. In the other limit, if its carbon can also become graphite with no barrier, which may be too easy, the precursor alone still stops up to 650 °C in rev-vdW-DF2. Other residues, or fragments that don't reach bare C, can still shut the face, so that is no sign of stability either.", "r²SCAN+rVV10": 923.0}, {"member": "[RhCl(CO)2]2", "note": "In the model all sites are alike, and each fragment and top has the best place that was found, so on this face every site can act as the step's edge, and the terraces have no paths of their own. The precursor's carbon has no sink in the model's main runs, so any that stays shuts the face, and limits the growth by assumption. A lack of deposition by the precursor alone, or a window's upper end, is therefore no sign that it's stable. In the other limit, if its carbon can also become graphite with no barrier, which may be too easy, the precursor alone first goes on depositing at 175 °C in rev-vdW-DF2. Only bare C atoms and chains become graphite, so any other fragments can jam the face, and delay that by over 100 K. RhCl3 (which is assumed to be as volatile as RhI3) leaves as fast as its vapour pressure in the model allows at 475 to 575 °C in rev-vdW-DF2; 550 to 650 °C in r²SCAN+rVV10; 525 to 650 °C in optB88-vdW. That rate is an upper bound, and the pressure can be several powers of ten off, so any etching, onset or end of growth there is unsure.", "rev-vdW-DF2": 448.0, "r²SCAN+rVV10": 498.0, "optB88-vdW": 473.0, "RPBE": 423.0}], "agreement": {"margin": 25.0, "all methods but RPBE": {"on_each_member's_sign": {"agree": 5, "disagree": 0}, "on_each_pair's_order": {"agree": 7, "disagree": 0, "too_close_to_tell": 3}}, "all methods": {"on_each_member's_sign": {"agree": 5, "disagree": 0}, "on_each_pair's_order": {"agree": 6, "disagree": 0, "too_close_to_tell": 4}}, "rev-vdW-DF2 against r²SCAN+rVV10": {"on_each_member's_sign": {"agree": 5, "disagree": 0}, "on_each_pair's_order": {"agree": 7, "disagree": 0, "too_close_to_tell": 3}, "mean_difference": -45.0, "mean_absolute_difference_as_percent_of_the_mean_size": 8.9, "mean_absolute_difference_in_changes_between_members_as_percent_of_their_mean_size": 26.3}, "optB88-vdW against r²SCAN+rVV10": {"on_each_member's_sign": {"agree": 5, "disagree": 0}, "on_each_pair's_order": {"agree": 8, "disagree": 0, "too_close_to_tell": 2}, "mean_difference": -40.0, "mean_absolute_difference_as_percent_of_the_mean_size": 8.0, "mean_absolute_difference_in_changes_between_members_as_percent_of_their_mean_size": 47.4}, "RPBE against r²SCAN+rVV10": {"on_each_member's_sign": {"agree": 2, "disagree": 0}, "on_each_pair's_order": {"agree": 0, "disagree": 0, "too_close_to_tell": 1}, "mean_difference": -50.0, "mean_absolute_difference_as_percent_of_the_mean_size": 10.9, "mean_absolute_difference_in_changes_between_members_as_percent_of_their_mean_size": 66.7}}}, {"quantity": "the width of the film's window of self-limited growth up to 400 °C, in K (25 for each temperature in it)", "methods_and_checks": ["Our own mean-field simulations of thermal ALD on one face of the film, every 25 °C from 50 to 650 °C, with rate constants from plane-wave DFT: rev-vdW-DF2's structures and vibrations, and each functional's single points. Doses are 10 Pa of the precursor for 2 s and 100 Pa of each co-reactant for 10 s. optB88-vdW is close kin to rev-vdW-DF2, and RPBE has no dispersion, which can give a molecule a false barrier to landing. The model has only the film's own surface and buries free carbon only where a quantity says so, so it can miss the decomposition that ends a real window. It assumes that by-products never return, so that an uphill cycle can run, that a dose of Si or B limits itself, and that just one layer of a compound film can react in a cycle, and mixes freely. It also assumes that H and a co-reactant's own species don't crowd the precursor's, though in DFT's layers they do. Many windows rest on that, so a note gives rev-vdW-DF2's value with shared crowding where it differs. Each cycle has its own list of steps, whose choice can change a carbon-bearing precursor's growth hundreds of times, and decide whether there is any. A full layer can jam, since a step's products need their whole size in it, which can give a false lack of growth. Growth can be very sensitive to those sizes: making one residue 7% smaller cut one cycle's a hundredfold, and giving fragments that differ only in H their own sizes, in place of one, moved some onsets by over 200 K, in several functionals alike. Growth counts as the film's where it's near its composition, the precursor doesn't go on depositing with its residues, and no one foreign solid stays favoured, with over one atom a nm² of its foreign elements on the face, through all the doses (in unlimited growth, the precursor's) of the last cycle, or of most of the last ones where they swing. One usually is after some dose, so a real film may be impure. Growth doesn't count as self-limited where a longer dose of the precursor, or of a co-reactant with Al or Zn, was found to raise the deposit steeply, to several layers. All four functionals put every checked deposition from a halide, a carbonyl or RuO4 too far uphill, by about half of its enthalpy's mean size, so a lack of growth, or etching, may be false even where they agree. This model missed our pass mark against published processes (70% of each outcome right, and temperatures within 50 K, better than guessing their median and 75% in order). So did an earlier version, whose cases guided its changes. It ran at its own doses, on flat faces, and is fitted to no case, but wasn't built blind to any. Growth counted, self-limited or not, at any temperature that the paper tried, unless one foreign solid stayed favoured. The figures are rev-vdW-DF2's. Its new cases are too few for a pass. Of 6 processes that grew the metal, it grew it in 3, but all of those are just old cases with one more dose. In 6 that grew an oxide or a nitride, it grew no metal, but nothing else either. For 7 precursors, its temperatures of decomposition were a mean 219 K from the published ones (42% of the absolute temperature; +162 K with its sign), or 120 K (23%; +40 K) if their carbon can become graphite, against 85 K for guessing their median. Many of the published ones are only upper bounds, and one is disputed. On the old cases, which are no test of the changes, it grew the metal in 19 of the 24 that did (RPBE in 4, and rev-vdW-DF2 in 2 if every adsorbate crowds every other), and wrongly in 3 of the 11 that didn't. It was off by 78 K (16%; +58 K) in 18 lowest reported temperatures of growth, against 47 K for guessing, and by 267 K (50%; +255 K) in 8 of decomposition, or 126 K (24%; +37 K) with graphite, against 86 K. Temperatures outside 50 to 650 °C count as those ends, and without graphite 9 of the 15 precursors didn't decompose below 650 °C. Most of the processes that grew the metal burn the ligands of Ru, Rh or Ir, and none confirms the model's growth from a chloride, or of a silicide or an aluminide. The model also missed our pass mark on published processes for Co, Cu, Ni, Pt, W and four nitrides, with no silicide or aluminide among them. They were listed beforehand, but the model was then changed after runs on closely related cycles, and a few weren't calculated. In rev-vdW-DF2 it grew the metal in 13 of 15 that did (7 if every adsorbate crowds every other, and 4 in RPBE), though two of those were only a Cu precursor's own decomposition. The count stayed at 13 until more of nitrogen's steps were added, which made it 14, but that came after these results had been seen, so the gain is no test. It grew the metal in just 2 of 12 more that had been set aside as poorer tests. It grew a conducting nitride in 2 of 10 that did, and only from 450 °C. Of 28 that gave an oxide, another nitride or nothing, it wrongly grew the conductor in 11 (4 with that crowding), and nothing in 14. With O₂ or O₃ as the only co-reactant, all 12 processes of Co, Cu, Ni and W really gave oxides, but it gave the metal in 7. It was off by a mean 122 K (23% of the absolute temperature; +89 K with its sign) in 11 lowest reported temperatures of growth, most of all on the nitrides, against 79 K for guessing their median. In 11 temperatures of decomposition, many only bounds and none on Cu or Ni, it was off by 264 K (51%; +264 K), or 135 K (26%; +84 K) with graphite, against 66 K. Those figures count as 650 °C the 2 that didn't grow below that, and the 7 that didn't decompose (1 with graphite)."], "members": [{"member": "Rh(C2H4)2(acac)", "note": "In the model all sites are alike, and each fragment and top has the best place that was found, so on this face every site can act as the step's edge, and the terraces have no paths of their own. The precursor's carbon has no sink in the model's main runs, so any that stays shuts the face, and limits the growth by assumption. A lack of deposition by the precursor alone, or a window's upper end, is therefore no sign that it's stable. In the other limit, if its carbon can also become graphite with no barrier, which may be too easy, the precursor alone first goes on depositing at 150 °C in rev-vdW-DF2. Only bare C atoms and chains become graphite, so any other fragments can jam the face, and delay that by over 100 K. Near or below the simulated amounts of B* and C*, DFT's layers rebuild the face or react, so their saturation is unsure, and a real face may go on reacting.", "rev-vdW-DF2": 0.0, "r²SCAN+rVV10": 0.0, "optB88-vdW": 0.0, "RPBE": 0.0}, {"member": "Rh(acac)(CO)2", "note": "In the model all sites are alike, and each fragment and top has the best place that was found, so on this face every site can act as the step's edge, and the terraces have no paths of their own. As the precursor lands, a ligand already lets go of much of its hold on the metal, so its binding includes that, and its first barriers aren't those of the whole molecule. Whether a search finds such a form is partly chance, and can make similar precursors' binding differ by over 2 eV. The precursor's carbon has no sink in the model's main runs, so any that stays shuts the face, and limits the growth by assumption. A lack of deposition by the precursor alone, or a window's upper end, is therefore no sign that it's stable. In the other limit, if its carbon can also become graphite with no barrier, which may be too easy, the precursor alone first goes on depositing at 125 °C in rev-vdW-DF2. Only bare C atoms and chains become graphite, so any other fragments can jam the face, and delay that by over 100 K. Near or below the simulated amounts of B* and C*, DFT's layers rebuild the face or react, so their saturation is unsure, and a real face may go on reacting.", "rev-vdW-DF2": 0.0, "r²SCAN+rVV10": 0.0, "optB88-vdW": 0.0, "RPBE": 0.0}, {"member": "Rh(acac)(cod)", "note": "In the model all sites are alike, and each fragment and top has the best place that was found, so on this face every site can act as the step's edge, and the terraces have no paths of their own. As the precursor lands, a ligand already lets go of much of its hold on the metal, so its binding includes that, and its first barriers aren't those of the whole molecule. Whether a search finds such a form is partly chance, and can make similar precursors' binding differ by over 2 eV. The precursor's carbon has no sink in the model's main runs, so any that stays shuts the face, and limits the growth by assumption. A lack of deposition by the precursor alone, or a window's upper end, is therefore no sign that it's stable. In the other limit, if its carbon can also become graphite with no barrier, which may be too easy, the precursor alone first goes on depositing at 275 °C in rev-vdW-DF2. Only bare C atoms and chains become graphite, so any other fragments can jam the face, and delay that by over 100 K. Near or below the simulated amounts of B* and C*, DFT's layers rebuild the face or react, so their saturation is unsure, and a real face may go on reacting.", "rev-vdW-DF2": 0.0, "r²SCAN+rVV10": 0.0, "optB88-vdW": 0.0, "RPBE": 0.0}, {"member": "Rh(acac)3", "note": "In the model all sites are alike, and each fragment and top has the best place that was found, so on this face every site can act as the step's edge, and the terraces have no paths of their own. The precursor's carbon has no sink in the model's main runs, so any that stays shuts the face, and limits the growth by assumption. A lack of deposition by the precursor alone, or a window's upper end, is therefore no sign that it's stable. In the other limit, if its carbon can also become graphite with no barrier, which may be too easy, the precursor alone first goes on depositing at 200 °C in rev-vdW-DF2. Only bare C atoms and chains become graphite, so any other fragments can jam the face, and delay that by over 100 K. Near or below the simulated amounts of B* and C*, DFT's layers rebuild the face or react, so their saturation is unsure, and a real face may go on reacting.", "rev-vdW-DF2": 0.0, "r²SCAN+rVV10": 0.0, "optB88-vdW": 0.0, "RPBE": 0.0}, {"member": "Rh(hfac)(CO)2", "note": "In the model all sites are alike, and each fragment and top has the best place that was found, so on this face every site can act as the step's edge, and the terraces have no paths of their own. As the precursor lands, a ligand already lets go of much of its hold on the metal, so its binding includes that, and its first barriers aren't those of the whole molecule. Whether a search finds such a form is partly chance, and can make similar precursors' binding differ by over 2 eV. The precursor's carbon has no sink in the model's main runs, so any that stays shuts the face, and limits the growth by assumption. A lack of deposition by the precursor alone, or a window's upper end, is therefore no sign that it's stable. In the other limit, if its carbon can also become graphite with no barrier, which may be too easy, the precursor alone still stops up to 650 °C in rev-vdW-DF2. Other residues, or fragments that don't reach bare C, can still shut the face, so that is no sign of stability either. Near or below the simulated amounts of B*, DFT's layers rebuild the face or react, so their saturation is unsure, and a real face may go on reacting.", "rev-vdW-DF2": 0.0, "r²SCAN+rVV10": 0.0, "optB88-vdW": 0.0, "RPBE": 0.0}, {"member": "[RhCl(CO)2]2", "note": "In the model all sites are alike, and each fragment and top has the best place that was found, so on this face every site can act as the step's edge, and the terraces have no paths of their own. The precursor's carbon has no sink in the model's main runs, so any that stays shuts the face, and limits the growth by assumption. A lack of deposition by the precursor alone, or a window's upper end, is therefore no sign that it's stable. In the other limit, if its carbon can also become graphite with no barrier, which may be too easy, the precursor alone first goes on depositing at 175 °C in rev-vdW-DF2. Only bare C atoms and chains become graphite, so any other fragments can jam the face, and delay that by over 100 K. RhCl3 (which is assumed to be as volatile as RhI3) leaves as fast as its vapour pressure in the model allows at 475 to 575 °C in rev-vdW-DF2; 550 to 650 °C in r²SCAN+rVV10; 525 to 650 °C in optB88-vdW. That rate is an upper bound, and the pressure can be several powers of ten off, so any etching, onset or end of growth there is unsure. At 100 to 200 °C in rev-vdW-DF2; 125 to 250 °C in r²SCAN+rVV10; 75 to 200 °C in optB88-vdW; 75 to 150 °C in RPBE growth counts as unlimited only because it's over 30 atoms a nm². It may be saturated, since one layer of Si or B can reduce about 70. Near or below the simulated amounts of B*, DFT's layers rebuild the face or react, so their saturation is unsure, and a real face may go on reacting.", "rev-vdW-DF2": 0.0, "r²SCAN+rVV10": 0.0, "optB88-vdW": 0.0, "RPBE": 0.0}, {"member": "[RhCl(PF3)2]2", "note": "In the model all sites are alike, and each fragment and top has the best place that was found, so on this face every site can act as the step's edge, and the terraces have no paths of their own. RhCl3 (which is assumed to be as volatile as RhI3) leaves as fast as its vapour pressure in the model allows at 550 to 625 °C in r²SCAN+rVV10; 525 to 550 °C in optB88-vdW. That rate is an upper bound, and the pressure can be several powers of ten off, so any etching, onset or end of growth there is unsure. At 100 to 175 and 275 °C in rev-vdW-DF2; 125 to 350 °C in r²SCAN+rVV10; 75 to 325 °C in optB88-vdW; 100 to 275 °C in RPBE growth counts as unlimited only because it's over 30 atoms a nm². It may be saturated, since one layer of Si or B can reduce about 70. Growth counts as self-limited at 200 to 250 and 300 to 325 °C in rev-vdW-DF2, though it's unlimited at a lower temperature. Only thresholds tell the two apart, so it may still rise in step with the dose. Near or below the simulated amounts of B*, DFT's layers rebuild the face or react, so their saturation is unsure, and a real face may go on reacting.", "rev-vdW-DF2": 0.0, "r²SCAN+rVV10": 0.0, "optB88-vdW": 25.0, "RPBE": 0.0}], "agreement": {"margin": 25.0, "all methods but RPBE": {"on_each_member's_sign": {"agree": 0, "disagree": 0, "too_close_to_tell": 7}, "on_each_pair's_order": {"agree": 0, "disagree": 0, "too_close_to_tell": 21}}, "all methods": {"on_each_member's_sign": {"agree": 0, "disagree": 0, "too_close_to_tell": 7}, "on_each_pair's_order": {"agree": 0, "disagree": 0, "too_close_to_tell": 21}}, "r²SCAN+rVV10 against rev-vdW-DF2": {"on_each_member's_sign": {"agree": 0, "disagree": 0, "too_close_to_tell": 7}, "on_each_pair's_order": {"agree": 0, "disagree": 0, "too_close_to_tell": 21}, "mean_difference": 0.0, "mean_absolute_difference_as_percent_of_the_mean_size": null, "mean_absolute_difference_in_changes_between_members_as_percent_of_their_mean_size": null}, "optB88-vdW against rev-vdW-DF2": {"on_each_member's_sign": {"agree": 0, "disagree": 0, "too_close_to_tell": 7}, "on_each_pair's_order": {"agree": 0, "disagree": 0, "too_close_to_tell": 21}, "mean_difference": 3.57, "mean_absolute_difference_as_percent_of_the_mean_size": null, "mean_absolute_difference_in_changes_between_members_as_percent_of_their_mean_size": null}, "RPBE against rev-vdW-DF2": {"on_each_member's_sign": {"agree": 0, "disagree": 0, "too_close_to_tell": 7}, "on_each_pair's_order": {"agree": 0, "disagree": 0, "too_close_to_tell": 21}, "mean_difference": 0.0, "mean_absolute_difference_as_percent_of_the_mean_size": null, "mean_absolute_difference_in_changes_between_members_as_percent_of_their_mean_size": null}}}]}